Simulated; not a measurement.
{"material": "P2₁2₁2₁ BaSiO₃(001) on F-43m ZnS(110)", "family": "junctions of semiconductors and insulators", "design": {"substrate": "ZnS", "film": "BaSiO3", "fit": 1}, "method": "One abrupt interface between two stoichiometric slabs in vacuum, at 0 K, with the film strained to the substrate. Indices are on the axes of each space group's standard setting. Each crystal was relaxed beforehand in r²SCAN+rVV10 in VASP. The learned potential PET-MAD ranked its faces and endings, and with D3 chose the arrangement, and but for magnetic metals and some other magnets set the film's thinning and inner displacements and each slab's far face, which DFT holds as they are. r²SCAN+rVV10 in our DFT code (PAW, 480 eV, dipole correction) relaxed up to 6 Å on each side of the interface, and the same atoms of each slab alone, for up to three pairs of endings. The values are those of the pair with the highest work of separation less the cost of its two cuts, which is the potential's less what the bare slabs gain in DFT. Band edges are those of the unstrained bulk crystals in HSE06, plus any spin–orbit shift from r²SCAN in VASP, lined up by the atoms' potentials in each slab's middle, and followed to the interface along any field there.", "check_against_measurements": {"summary": "The valence offsets were compared with published measurements on 103 pairs, whatever face was measured, and the conduction offsets on 40, many of them derived from measured gaps. They were 0.91 and 0.93 eV off (root mean square). Half of the valence offsets were within 0.38 eV, but 19 missed by over 1 eV, and the worst by 3.9 eV. Sorted afterwards, those with a face that is said to be made neutral by a partly filled plane, or with a warning of a field, did no better than predicting no change, and those with a gap of over 6 eV were about 1.2 eV off. The work and the dipole are unchecked. About a fifth of the library was added after this comparison: most of its magnets, ordered alloys and semimetals, every crystal of over 24 atoms, and those with Pr, Nd or a noble gas.", "properties": {"valence offset": {"bar": "missed, with a mean error in a change of 0.92 eV, against a bar of 0.35 and 1.76 for predicting no change", "least_change_taken_as_resolved": "0.95 eV"}, "conduction offset": {"bar": "missed, with a mean error in a change of 0.70 eV, against a bar of 0.35 and 1.42 for predicting no change", "least_change_taken_as_resolved": "0.95 eV"}}}, "known_limit": "Our DFT code often warns that a k-mesh, which is shifted off Γ, lacks the crystal's symmetry. For 107 bulk crystals with that warning, the HSE06 gaps were within 0.1 eV of VASP's. Its effect on the slabs is untested.", "warnings": ["Nothing tests how far the two crystals would react in time, or whether this interface could be grown. Other faces, endings or oxygen contents can give very different values."], "substrate": {"formula": "ZnS", "space_group": "F-43m", "lattice_lengths_A": [5.37, 5.37, 5.37], "face": "(110)", "cells_in_the_ending": 1, "outer_planes_before_relaxing": "ZnS, ZnS at 1.9 Å", "on_the_relaxed_bare_face": "each element's outermost atom lies at a depth of 0.0 Å for S and 0.6 Å for Zn", "hse06_gap_eV": 3.4, "r2scan_rvv10_gap_without_spin_orbit_coupling_eV": 2.7, "spin_orbit_coupling_included": true, "bare_ionisation_energy_eV": 6.79, "bare_electron_affinity_eV": 3.39}, "film": {"formula": "BaSiO3", "space_group": "P2_12_12_1", "lattice_lengths_A": [4.569, 5.577, 12.419], "face": "(001)", "cells_in_the_ending": 1, "outer_planes_before_relaxing": "O, Ba at 0.3 Å, SiO at 1.0 Å, O at 1.5 Å", "on_the_relaxed_bare_face": "each element's outermost atom lies at a depth of 0.0 Å for O, 0.4 Å for Ba and 1.1 Å for Si", "note": "The lattice lengths are the unstrained crystal's, and the bare levels the strained film's.", "hse06_gap_eV": 6.46, "r2scan_rvv10_gap_without_spin_orbit_coupling_eV": 5.34, "spin_orbit_coupling_included": true, "bare_ionisation_energy_eV": 6.41, "bare_electron_affinity_eV": -0.05}, "fit": "4 cells of BaSiO₃(001) on 5 of ZnS(110), with [010] along [001], in 102.0 Å² and 220 atoms; the film is strained by +3.9% and −3.7% in the plane and +0.4% along its normal", "values": {"valence_offset_eV": -1.94, "conduction_offset_eV": 1.11, "work_of_separation_J_per_m2": 0.87, "shortest_distance_across_A": 2.01, "interface_dipole_eV": -2.33, "alignment": "straddling (type I), with the lower conduction edge in ZnS and the higher valence edge in ZnS"}, "standard_errors": {}, "definitions": {"valence_offset_eV": "The film's valence edge less the substrate's.", "conduction_offset_eV": "The film's conduction edge less the substrate's.", "work_of_separation_J_per_m2": "The energy to part the interface into two relaxed slabs, with the film still strained.", "shortest_distance_across_A": "The shortest distance between an atom of the substrate and one of the film.", "interface_dipole_eV": "How far joining raises the film's levels against the substrate's, from where a common vacuum level puts them."}, "search": ["the learned potential PET-MAD, with D3's dispersion, relaxed 32 placings, and has a work of separation of 0.90 J/m² for this one", "ZnS ends, before relaxing and in one cell of its face, in ZnS, ZnS at 1.9 Å", "BaSiO₃ ends, before relaxing and in one cell of its face, in O, Ba at 0.3 Å, SiO at 1.0 Å, O at 1.5 Å", "BaSiO₃ is chiral, and the search may have laid it in either hand"], "other_endings": [], "bonding": "shortest distance across 2.01 Å (O–Zn, the film's atom first); contacts within 1.17 times their covalent radii and 0.7 Å of both atoms' shortest: O–Zn 3.9 per nm² at 2.01–2.04 Å, Ba–S 4.9 per nm² at 3.04–3.19 Å, Ba–Zn 1.0 per nm² at 3.78 Å", "structure": {"cell_A": [[0.0, 5.37, 0.0], [-18.987, 0.0, 0.0], [0.0, 0.0, 50.4]], "symbols": "Zn S Zn S Zn S Zn S Zn S Zn S Zn S Zn S Zn S Zn S Zn S Zn S Zn S Zn S Zn S Zn S Zn S Zn S Zn S Zn S Zn S Zn S Zn S Zn S Zn S Zn S Zn S Zn S Zn S Zn S Zn S Zn S Zn S Zn S Zn S Zn S Zn S Zn S Zn S Zn S Zn S Zn S Zn S Zn S Zn S Zn S Zn S Zn S Zn S Zn S O Ba O Si O O Si O Ba O O Ba O Si O O Si O Ba O O Ba O Si O O Si O Ba O O Ba O Si O O Si O Ba O O Ba O Si O O Si O Ba O O Ba O Si O O Si O Ba O O Ba O Si O O Si O Ba O O Ba O Si O O Si O Ba O O Ba O Si O O Si O Ba O O Ba O Si O O Si O Ba O O Ba O Si O O Si O Ba O O Ba O Si O O Si O Ba O", "substrate_atoms": 100, "positions_from_the_learned_potential_A": [[-13.29, 3.07, 7.86], [-11.39, 4.12, 7.3], [-15.19, 5.37, 9.24], [-13.29, 1.34, 9.34], [-13.29, 2.7, 11.24], [-15.19, 4.05, 11.19], [-11.39, 5.37, 13.11], [-13.29, 1.34, 13.11], [-13.29, 2.69, 15.01], [-11.39, 4.03, 15.01], [-15.19, 0.0, 16.91], [-13.29, 1.34, 16.91], [-13.29, 2.69, 18.81], [-15.19, 4.03, 18.81], [-15.18, 0.07, 20.61], [-13.26, 1.35, 20.66], [-13.24, 2.78, 22.47], [-15.18, 4.07, 22.47], [-15.19, 0.49, 23.78], [-13.4, 1.64, 24.44], [-9.5, 3.07, 7.86], [-7.6, 4.12, 7.3], [-11.39, 5.37, 9.24], [-9.49, 1.34, 9.34], [-9.49, 2.7, 11.24], [-11.39, 4.05, 11.19], [-7.6, 5.37, 13.11], [-9.49, 1.34, 13.11], [-9.49, 2.69, 15.01], [-7.6, 4.03, 15.01], [-11.39, 0.0, 16.91], [-9.49, 1.34, 16.91], [-9.49, 2.69, 18.81], [-11.39, 4.03, 18.81], [-11.35, 5.36, 20.74], [-9.47, 1.34, 20.71], [-9.54, 2.63, 22.67], [-11.4, 4.09, 22.69], [-11.71, 0.12, 24.57], [-9.67, 1.23, 24.49], [-5.7, 3.07, 7.86], [-3.8, 4.12, 7.3], [-7.59, 5.37, 9.24], [-5.7, 1.34, 9.34], [-5.7, 2.7, 11.24], [-7.59, 4.05, 11.19], [-3.8, 5.37, 13.11], [-5.7, 1.34, 13.11], [-5.7, 2.69, 15.01], [-3.8, 4.03, 15.01], [-7.6, 0.0, 16.91], [-5.7, 1.34, 16.91], [-5.7, 2.69, 18.81], [-7.6, 4.03, 18.81], [-7.59, 5.31, 20.79], [-5.7, 1.31, 20.71], [-5.7, 2.57, 22.68], [-7.61, 3.94, 22.71], [-7.71, 0.02, 24.59], [-5.68, 1.15, 24.49], [-1.9, 3.07, 7.86], [-0.0, 4.12, 7.3], [-3.8, 5.37, 9.24], [-1.9, 1.34, 9.34], [-1.9, 2.7, 11.24], [-3.8, 4.05, 11.19], [-0.0, 5.37, 13.11], [-1.9, 1.34, 13.11], [-1.9, 2.69, 15.01], [-0.0, 4.03, 15.01], [-3.8, 0.0, 16.91], [-1.9, 1.34, 16.91], [-1.9, 2.69, 18.81], [-3.8, 4.03, 18.81], [-3.81, 5.31, 20.79], [-1.93, 1.33, 20.7], [-1.86, 2.62, 22.64], [-3.78, 3.94, 22.7], [-3.65, 0.01, 24.56], [-1.71, 1.23, 24.46], [-17.09, 3.07, 7.86], [-15.19, 4.12, 7.3], [-18.99, 5.37, 9.24], [-17.09, 1.34, 9.34], [-17.09, 2.7, 11.24], [-18.99, 4.05, 11.19], [-15.19, 5.37, 13.11], [-17.09, 1.34, 13.11], [-17.09, 2.69, 15.01], [-15.19, 4.03, 15.01], [0.0, 0.0, 16.91], [-17.09, 1.34, 16.91], [-17.09, 2.69, 18.81], [0.0, 4.03, 18.81], [-0.05, 0.0, 20.72], [-17.11, 1.34, 20.65], [-17.13, 2.78, 22.44], [-0.0, 4.07, 22.64], [-18.67, 0.1, 24.49], [-16.99, 1.63, 24.38], [-10.43, 0.79, 43.1], [-8.14, 2.31, 42.77], [-10.41, 3.52, 42.21], [-10.72, 5.08, 41.99], [-7.62, 5.11, 41.59], [-9.99, 0.13, 40.52], [-8.36, 0.24, 40.18], [-8.06, 1.81, 40.03], [-10.51, 2.97, 39.33], [-8.03, 4.66, 38.95], [-10.37, 1.93, 36.93], [-7.96, 0.3, 36.57], [-10.4, 4.49, 35.97], [-10.09, 2.94, 35.73], [-8.47, 2.86, 35.32], [-10.84, 2.47, 34.31], [-7.72, 2.38, 33.91], [-8.02, 0.83, 33.67], [-10.33, 5.02, 33.06], [-8.0, 3.39, 32.7], [-10.46, 0.64, 30.66], [-8.1, 2.3, 30.37], [-10.38, 3.46, 29.71], [-10.69, 5.0, 29.46], [-7.6, 5.05, 29.1], [-9.93, 0.11, 28.05], [-8.3, 0.26, 27.69], [-8.01, 1.83, 27.62], [-10.46, 2.94, 26.89], [-7.93, 4.68, 26.45], [-15.17, 0.79, 43.1], [-12.88, 2.31, 42.77], [-15.16, 3.52, 42.21], [-15.46, 5.08, 41.99], [-12.36, 5.11, 41.59], [-14.74, 0.13, 40.52], [-13.11, 0.24, 40.18], [-12.8, 1.81, 40.03], [-15.25, 2.97, 39.33], [-12.78, 4.66, 38.95], [-15.12, 1.93, 36.93], [-12.71, 0.3, 36.57], [-15.14, 4.49, 35.97], [-14.84, 2.94, 35.73], [-13.21, 2.86, 35.32], [-15.59, 2.47, 34.31], [-12.47, 2.38, 33.91], [-12.77, 0.83, 33.67], [-15.08, 5.02, 33.06], [-12.75, 3.39, 32.7], [-15.22, 0.55, 30.5], [-12.85, 2.28, 30.32], [-15.14, 3.38, 29.53], [-15.44, 4.93, 29.27], [-12.31, 5.04, 29.01], [-14.61, 5.36, 27.85], [-12.96, 0.25, 27.59], [-12.78, 1.84, 27.61], [-15.26, 2.82, 26.74], [-12.4, 4.78, 26.34], [-0.93, 0.79, 43.1], [-17.63, 2.31, 42.77], [-0.92, 3.52, 42.21], [-1.22, 5.08, 41.99], [-17.11, 5.11, 41.59], [-0.5, 0.13, 40.52], [-17.85, 0.24, 40.18], [-17.55, 1.81, 40.03], [-1.01, 2.97, 39.33], [-17.53, 4.66, 38.95], [-0.88, 1.93, 36.93], [-17.45, 0.3, 36.57], [-0.9, 4.49, 35.97], [-0.6, 2.94, 35.73], [-17.96, 2.86, 35.32], [-1.35, 2.47, 34.31], [-17.21, 2.38, 33.91], [-17.52, 0.83, 33.67], [-0.84, 5.02, 33.06], [-17.5, 3.39, 32.7], [-1.02, 0.68, 30.71], [-17.59, 2.28, 30.29], [-0.88, 3.51, 29.71], [-1.26, 5.04, 29.5], [-17.04, 4.94, 28.77], [-0.53, 0.24, 28.12], [-17.95, 0.27, 27.56], [-17.55, 1.82, 27.53], [-1.1, 3.0, 26.88], [-17.97, 4.73, 26.23], [-5.68, 0.79, 43.1], [-3.39, 2.31, 42.77], [-5.66, 3.52, 42.21], [-5.97, 5.08, 41.99], [-2.87, 5.11, 41.59], [-5.25, 0.13, 40.52], [-3.61, 0.24, 40.18], [-3.31, 1.81, 40.03], [-5.76, 2.97, 39.33], [-3.29, 4.66, 38.95], [-5.63, 1.93, 36.93], [-3.21, 0.3, 36.57], [-5.65, 4.49, 35.97], [-5.35, 2.94, 35.73], [-3.72, 2.86, 35.32], [-6.09, 2.47, 34.31], [-2.97, 2.38, 33.91], [-3.28, 0.83, 33.67], [-5.58, 5.02, 33.06], [-3.26, 3.39, 32.7], [-5.73, 0.7, 30.71], [-3.38, 2.3, 30.37], [-5.64, 3.5, 29.78], [-5.99, 5.04, 29.53], [-2.88, 5.03, 29.05], [-5.26, 0.16, 28.11], [-3.65, 0.27, 27.7], [-3.33, 1.83, 27.61], [-5.77, 2.99, 26.93], [-3.42, 4.67, 26.43]], "relaxed_positions_A": [[-13.29, 3.07, 7.86], [-11.39, 4.12, 7.3], [-15.19, 5.37, 9.24], [-13.29, 1.34, 9.34], [-13.29, 2.7, 11.24], [-15.19, 4.05, 11.19], [-11.39, 5.37, 13.11], [-13.29, 1.34, 13.11], [-13.29, 2.69, 15.01], [-11.39, 4.03, 15.01], [-15.19, 0.0, 16.91], [-13.29, 1.34, 16.91], [-13.29, 2.69, 18.81], [-15.19, 4.03, 18.81], [-15.18, 0.08, 20.59], [-13.26, 1.35, 20.67], [-13.24, 2.78, 22.47], [-15.18, 4.07, 22.46], [-15.19, 0.49, 23.78], [-13.4, 1.64, 24.44], [-9.5, 3.07, 7.86], [-7.6, 4.12, 7.3], [-11.39, 5.37, 9.24], [-9.49, 1.34, 9.34], [-9.49, 2.7, 11.24], [-11.39, 4.05, 11.19], [-7.6, 5.37, 13.11], [-9.49, 1.34, 13.11], [-9.49, 2.69, 15.01], [-7.6, 4.03, 15.01], [-11.39, 0.0, 16.91], [-9.49, 1.34, 16.91], [-9.49, 2.69, 18.81], [-11.39, 4.03, 18.81], [-11.35, 5.36, 20.73], [-9.47, 1.34, 20.72], [-9.54, 2.62, 22.66], [-11.39, 4.09, 22.69], [-11.71, 0.11, 24.56], [-9.66, 1.23, 24.5], [-5.7, 3.07, 7.86], [-3.8, 4.12, 7.3], [-7.59, 5.37, 9.24], [-5.7, 1.34, 9.34], [-5.7, 2.7, 11.24], [-7.59, 4.05, 11.19], [-3.8, 5.37, 13.11], [-5.7, 1.34, 13.11], [-5.7, 2.69, 15.01], [-3.8, 4.03, 15.01], [-7.6, 0.0, 16.91], [-5.7, 1.34, 16.91], [-5.7, 2.69, 18.81], [-7.6, 4.03, 18.81], [-7.59, 5.3, 20.79], [-5.7, 1.3, 20.72], [-5.69, 2.57, 22.68], [-7.61, 3.94, 22.73], [-7.72, 0.01, 24.59], [-5.68, 1.14, 24.5], [-1.9, 3.07, 7.86], [-0.0, 4.12, 7.3], [-3.8, 5.37, 9.24], [-1.9, 1.34, 9.34], [-1.9, 2.7, 11.24], [-3.8, 4.05, 11.19], [0.0, 5.37, 13.11], [-1.9, 1.34, 13.11], [-1.9, 2.69, 15.01], [0.0, 4.03, 15.01], [-3.8, 0.0, 16.91], [-1.9, 1.34, 16.91], [-1.9, 2.69, 18.81], [-3.8, 4.03, 18.81], [-3.81, 5.3, 20.79], [-1.92, 1.33, 20.7], [-1.85, 2.61, 22.64], [-3.78, 3.93, 22.71], [-3.65, 0.0, 24.57], [-1.71, 1.23, 24.48], [-17.09, 3.07, 7.86], [-15.19, 4.12, 7.3], [-18.99, 5.37, 9.24], [-17.09, 1.34, 9.34], [-17.09, 2.7, 11.24], [-18.99, 4.05, 11.19], [-15.19, 5.37, 13.11], [-17.09, 1.34, 13.11], [-17.09, 2.69, 15.01], [-15.19, 4.03, 15.01], [0.0, 0.0, 16.91], [-17.09, 1.34, 16.91], [-17.09, 2.69, 18.81], [0.0, 4.03, 18.81], [-0.04, 0.0, 20.71], [-17.11, 1.34, 20.65], [-17.13, 2.78, 22.44], [0.0, 4.07, 22.63], [-18.67, 0.09, 24.48], [-16.99, 1.63, 24.39], [-10.42, 0.81, 43.1], [-8.12, 2.32, 42.76], [-10.4, 3.54, 42.2], [-10.7, 5.09, 41.99], [-7.61, 5.13, 41.59], [-9.98, 0.15, 40.52], [-8.35, 0.26, 40.18], [-8.05, 1.83, 40.02], [-10.49, 2.99, 39.32], [-8.02, 4.67, 38.94], [-10.36, 1.95, 36.92], [-7.95, 0.32, 36.57], [-10.39, 4.51, 35.96], [-10.08, 2.96, 35.72], [-8.46, 2.87, 35.32], [-10.83, 2.49, 34.3], [-7.71, 2.4, 33.9], [-8.01, 0.85, 33.66], [-10.32, 5.04, 33.06], [-7.99, 3.41, 32.7], [-10.46, 0.66, 30.67], [-8.1, 2.3, 30.36], [-10.38, 3.46, 29.73], [-10.69, 5.01, 29.47], [-7.6, 5.06, 29.1], [-9.93, 0.11, 28.06], [-8.3, 0.27, 27.7], [-8.01, 1.83, 27.63], [-10.46, 2.94, 26.89], [-7.93, 4.68, 26.46], [-15.16, 0.81, 43.1], [-12.87, 2.32, 42.76], [-15.14, 3.54, 42.2], [-15.45, 5.09, 41.99], [-12.35, 5.13, 41.59], [-14.73, 0.15, 40.52], [-13.09, 0.26, 40.18], [-12.79, 1.83, 40.02], [-15.24, 2.99, 39.32], [-12.77, 4.67, 38.94], [-15.11, 1.95, 36.92], [-12.69, 0.32, 36.57], [-15.13, 4.51, 35.96], [-14.83, 2.96, 35.72], [-13.2, 2.87, 35.32], [-15.58, 2.49, 34.3], [-12.46, 2.4, 33.9], [-12.76, 0.85, 33.66], [-15.07, 5.04, 33.06], [-12.74, 3.41, 32.7], [-15.22, 0.56, 30.5], [-12.85, 2.28, 30.31], [-15.14, 3.38, 29.55], [-15.44, 4.93, 29.27], [-12.31, 5.04, 29.02], [-14.61, 5.35, 27.85], [-12.96, 0.26, 27.6], [-12.78, 1.84, 27.62], [-15.26, 2.83, 26.75], [-12.4, 4.78, 26.35], [-0.92, 0.81, 43.1], [-17.62, 2.32, 42.76], [-0.9, 3.54, 42.2], [-1.21, 5.09, 41.99], [-17.1, 5.13, 41.59], [-0.49, 0.15, 40.52], [-17.84, 0.26, 40.18], [-17.54, 1.83, 40.02], [-1.0, 2.99, 39.32], [-17.52, 4.67, 38.94], [-0.87, 1.95, 36.92], [-17.44, 0.32, 36.57], [-0.89, 4.51, 35.96], [-0.59, 2.96, 35.72], [-17.95, 2.87, 35.32], [-1.34, 2.49, 34.3], [-17.2, 2.4, 33.9], [-17.5, 0.85, 33.66], [-0.83, 5.04, 33.06], [-17.48, 3.41, 32.7], [-1.02, 0.69, 30.71], [-17.59, 2.28, 30.28], [-0.89, 3.51, 29.74], [-1.26, 5.05, 29.51], [-17.04, 4.95, 28.78], [-0.53, 0.23, 28.12], [-17.95, 0.27, 27.56], [-17.56, 1.82, 27.54], [-1.09, 3.0, 26.88], [-17.97, 4.73, 26.24], [-5.67, 0.81, 43.1], [-3.38, 2.32, 42.76], [-5.65, 3.54, 42.2], [-5.96, 5.09, 41.99], [-2.86, 5.13, 41.59], [-5.23, 0.15, 40.52], [-3.6, 0.26, 40.18], [-3.3, 1.83, 40.02], [-5.75, 2.99, 39.32], [-3.28, 4.67, 38.94], [-5.61, 1.95, 36.92], [-3.2, 0.32, 36.57], [-5.64, 4.51, 35.96], [-5.33, 2.96, 35.72], [-3.71, 2.87, 35.32], [-6.08, 2.49, 34.3], [-2.96, 2.4, 33.9], [-3.26, 0.85, 33.66], [-5.57, 5.04, 33.06], [-3.24, 3.41, 32.7], [-5.73, 0.71, 30.71], [-3.37, 2.31, 30.36], [-5.64, 3.51, 29.8], [-5.99, 5.04, 29.53], [-2.88, 5.04, 29.06], [-5.26, 0.16, 28.11], [-3.65, 0.27, 27.7], [-3.34, 1.83, 27.61], [-5.77, 3.0, 26.92], [-3.42, 4.67, 26.44]], "largest_force_eV_per_A": 0.064}, "run_times": ["structure search with the learned potential PET-MAD and D3 (220 atoms): 579 s on 16 vCPUs (AMD EPYC).", "r²SCAN+rVV10 potentials and edges of a bulk crystal in our DFT code, 2 runs (2 to 20 atoms): 4 to 14 s each on 16 vCPUs (AMD EPYC).", "HSE06 band edges of a bulk crystal in our DFT code, 2 runs (2 to 20 atoms): 9 to 12 s each on 16 vCPUs (AMD EPYC, Intel Xeon).", "r²SCAN+rVV10 relaxation of a slab in our DFT code, 3 runs (100 to 220 atoms): 83 to 559 s each on 16 vCPUs (AMD EPYC).", "r²SCAN+rVV10 single point of a slab in our DFT code, 3 runs (100 to 220 atoms): 67 to 427 s each on 16 vCPUs (AMD EPYC, Intel Xeon)."]}